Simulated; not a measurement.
{"series": "added HX (2.4 per nm², or 3/4 for each (1×1) cell of the unreconstructed face), on bare Cu₂O(111)", "what_changes": "the halogen X", "about": "These values are gathered from the members' own records, and the series may have further members that aren't given here. A pair of members is compared in the methods that have both. The methods disagree on it if two put it in opposite orders, each by more than any stated margin, and it's otherwise too close to tell if one is within that margin. Signs are counted likewise. A percentage is null where the mean size is within the margin. Agreement between methods doesn't show that they're right.", "quantities": [{"quantity": "the mean energy of HX(g) → HX(surface, split or whole), in eV", "methods_and_checks": ["r²SCAN+rVV10, on the lowest structures that a search on learned potentials and DFT's relaxations found. A mean or a change counts from the starting surface. RPBE, rev-vdW-DF2 and HSE06 are single points on the r²SCAN+rVV10 structures and lattice, and of those only rev-vdW-DF2 has dispersion. The cell keeps the untreated lattice, so a modified layer can be strained. Energies have no zero-point, thermal or spin–orbit terms, and none is a barrier. These values haven't been checked against measurements."], "members": [{"member": "F", "note": "Back bonds broken in the cell: 13. Added atoms that lie beneath a neighbour, other than H on N, O or a halogen: 0. Atoms other than H, N, O, S and halogens that lie over 1.2 Å from the starting places that they best match: 5 Cu (up to 2.4 Å; 1 lifted by over 1.5 Å, and at most 1.6). Still whole: 0 of the 3 HF. New bonds among the surface's own atoms: 18 Cu–Cu and 2 Cu–O. These changes count from a shifted, turned or mirrored copy of the starting surface, which is nearer to this structure. Formed, and still on the surface: 1 H₂O (1 bonded to an atom of the surface). Its own record lists a doubt.", "r²SCAN+rVV10": -1.15, "RPBE": -0.78, "rev-vdW-DF2": -0.98, "HSE06": -0.8}, {"member": "Cl", "note": "Back bonds broken in the cell: 13. Added atoms that lie beneath a neighbour, other than H on N, O or a halogen: 0. Atoms other than H, N, O, S and halogens that lie over 1.2 Å from the starting places that they best match: 5 Cu (up to 3.1 Å; 1 lifted by over 1.5 Å, and at most 1.6). Still whole: 0 of the 3 HCl. New bonds among the surface's own atoms: 14 Cu–Cu and 3 Cu–O.", "r²SCAN+rVV10": -2.06, "RPBE": -1.46, "rev-vdW-DF2": -1.84, "HSE06": -2.1}, {"member": "Br", "note": "Back bonds broken in the cell: 14. Added atoms that lie beneath a neighbour, other than H on N, O or a halogen: 0. Atoms other than H, N, O, S and halogens that lie over 1.2 Å from the starting places that they best match: 5 Cu (up to 5.1 Å; 1 lifted by over 1.5 Å, and at most 1.6). Still whole: 0 of the 3 HBr. New bonds among the surface's own atoms: 19 Cu–Cu and 2 Cu–O. Its own record lists a doubt.", "r²SCAN+rVV10": -2.32, "RPBE": -1.68, "rev-vdW-DF2": -2.1, "HSE06": -1.93}], "agreement": {"margin": 0.03, "all methods": {"on_each_member's_sign": {"agree": 3, "disagree": 0}, "on_each_pair's_order": {"agree": 2, "disagree": 1}}, "RPBE against r²SCAN+rVV10": {"on_each_member's_sign": {"agree": 3, "disagree": 0}, "on_each_pair's_order": {"agree": 3, "disagree": 0}, "mean_difference": 0.537, "mean_absolute_difference_as_percent_of_the_mean_size": 29.1, "mean_absolute_difference_in_changes_between_members_as_percent_of_their_mean_size": 23.1}, "rev-vdW-DF2 against r²SCAN+rVV10": {"on_each_member's_sign": {"agree": 3, "disagree": 0}, "on_each_pair's_order": {"agree": 3, "disagree": 0}, "mean_difference": 0.203, "mean_absolute_difference_as_percent_of_the_mean_size": 11.0, "mean_absolute_difference_in_changes_between_members_as_percent_of_their_mean_size": 4.3}, "HSE06 against r²SCAN+rVV10": {"on_each_member's_sign": {"agree": 3, "disagree": 0}, "on_each_pair's_order": {"agree": 2, "disagree": 1}, "mean_difference": 0.233, "mean_absolute_difference_as_percent_of_the_mean_size": 14.1, "mean_absolute_difference_in_changes_between_members_as_percent_of_their_mean_size": 36.8}}}, {"quantity": "the rise of the vacuum level over the slab's inside, in eV", "methods_and_checks": ["r²SCAN+rVV10, on the lowest structures that a search on learned potentials and DFT's relaxations found. A mean or a change counts from the starting surface. RPBE, rev-vdW-DF2 and HSE06 are single points on the r²SCAN+rVV10 structures and lattice, and of those only rev-vdW-DF2 has dispersion. The cell keeps the untreated lattice, so a modified layer can be strained. Energies have no zero-point, thermal or spin–orbit terms, and none is a barrier. These values haven't been checked against measurements. A rebuilt layer's shift of levels depends on the structure that its search ended in, which all the methods share. In 76 such layers a second search moved it by a mean 22% (0.24 eV) in r²SCAN+rVV10, and by up to 2 eV, with a change of sign. It moved 78 plain overlayers' shifts by a mean 4%, and seven of those by 0.05 to 0.5 eV."], "members": [{"member": "F", "note": "Its own record lists a doubt.", "r²SCAN+rVV10": 0.11, "RPBE": 0.18, "rev-vdW-DF2": 0.16, "HSE06": 0.2}, {"member": "Cl", "r²SCAN+rVV10": -0.25, "RPBE": -0.18, "rev-vdW-DF2": -0.26, "HSE06": -0.15}, {"member": "Br", "note": "Its own record lists a doubt.", "r²SCAN+rVV10": 0.38, "RPBE": 0.42, "rev-vdW-DF2": 0.32, "HSE06": 0.43}], "agreement": {"margin": 0.03, "all methods": {"on_each_member's_sign": {"agree": 3, "disagree": 0}, "on_each_pair's_order": {"agree": 3, "disagree": 0}}, "RPBE against r²SCAN+rVV10": {"on_each_member's_sign": {"agree": 3, "disagree": 0}, "on_each_pair's_order": {"agree": 3, "disagree": 0}, "mean_difference": 0.06, "mean_absolute_difference_as_percent_of_the_mean_size": 24.3, "mean_absolute_difference_in_changes_between_members_as_percent_of_their_mean_size": 4.8}, "rev-vdW-DF2 against r²SCAN+rVV10": {"on_each_member's_sign": {"agree": 3, "disagree": 0}, "on_each_pair's_order": {"agree": 3, "disagree": 0}, "mean_difference": -0.00667, "mean_absolute_difference_as_percent_of_the_mean_size": 16.2, "mean_absolute_difference_in_changes_between_members_as_percent_of_their_mean_size": 17.5}, "HSE06 against r²SCAN+rVV10": {"on_each_member's_sign": {"agree": 3, "disagree": 0}, "on_each_pair's_order": {"agree": 3, "disagree": 0}, "mean_difference": 0.08, "mean_absolute_difference_as_percent_of_the_mean_size": 32.4, "mean_absolute_difference_in_changes_between_members_as_percent_of_their_mean_size": 7.9}}}, {"quantity": "the energy to take off CuX(g), in eV", "methods_and_checks": ["r²SCAN+rVV10. Each value is one local removal from the lowest structure that a search found, with ligands from within 5 Å. What stays behind was only relaxed, so a value is an upper bound, and can jump by several eV between members with the atom that was within reach and how well its hole heals. All the methods share those structures, so their agreement doesn't make such a jump a trend in etching. None has been checked against a measurement. RPBE, rev-vdW-DF2 and HSE06 are single points on the r²SCAN+rVV10 structures and lattice, and of those only rev-vdW-DF2 has dispersion. The cell keeps the untreated lattice, so a modified layer can be strained. Energies have no zero-point, thermal or spin–orbit terms, and none is a barrier."], "members": [{"member": "F", "note": "Bonds cut: 1 Cu–O and 4 Cu–Cu. It had 1 of its 1 ligand already. Its own record lists a doubt.", "r²SCAN+rVV10": 3.52, "RPBE": 2.08, "rev-vdW-DF2": 2.91, "HSE06": 2.58}, {"member": "Cl", "note": "Bonds cut: 1 Cu–O and 6 Cu–Cu. It had 1 of its 1 ligand already.", "r²SCAN+rVV10": 3.66, "RPBE": 2.22, "rev-vdW-DF2": 3.11, "HSE06": 2.78}, {"member": "Br", "note": "Bonds cut: 1 Cu–O and 5 Cu–Cu. It had 1 of its 1 ligand already. Its own record lists a doubt.", "r²SCAN+rVV10": 3.24, "RPBE": 1.65, "rev-vdW-DF2": 2.65, "HSE06": 2.28}], "agreement": {"margin": 0.03, "all methods": {"on_each_member's_sign": {"agree": 3, "disagree": 0}, "on_each_pair's_order": {"agree": 3, "disagree": 0}}, "RPBE against r²SCAN+rVV10": {"on_each_member's_sign": {"agree": 3, "disagree": 0}, "on_each_pair's_order": {"agree": 3, "disagree": 0}, "mean_difference": -1.49, "mean_absolute_difference_as_percent_of_the_mean_size": 42.9, "mean_absolute_difference_in_changes_between_members_as_percent_of_their_mean_size": 35.7}, "rev-vdW-DF2 against r²SCAN+rVV10": {"on_each_member's_sign": {"agree": 3, "disagree": 0}, "on_each_pair's_order": {"agree": 3, "disagree": 0}, "mean_difference": -0.583, "mean_absolute_difference_as_percent_of_the_mean_size": 16.8, "mean_absolute_difference_in_changes_between_members_as_percent_of_their_mean_size": 14.3}, "HSE06 against r²SCAN+rVV10": {"on_each_member's_sign": {"agree": 3, "disagree": 0}, "on_each_pair's_order": {"agree": 3, "disagree": 0}, "mean_difference": -0.927, "mean_absolute_difference_as_percent_of_the_mean_size": 26.7, "mean_absolute_difference_in_changes_between_members_as_percent_of_their_mean_size": 19.0}}}, {"quantity": "the energy to take off H₂O(g), in eV", "methods_and_checks": ["r²SCAN+rVV10. Each value is one local removal from the lowest structure that a search found, with ligands from within 5 Å. What stays behind was only relaxed, so a value is an upper bound, and can jump by several eV between members with the atom that was within reach and how well its hole heals. All the methods share those structures, so their agreement doesn't make such a jump a trend in etching. None has been checked against a measurement. RPBE, rev-vdW-DF2 and HSE06 are single points on the r²SCAN+rVV10 structures and lattice, and of those only rev-vdW-DF2 has dispersion. The cell keeps the untreated lattice, so a modified layer can be strained. Energies have no zero-point, thermal or spin–orbit terms, and none is a barrier."], "members": [{"member": "F", "note": "Bonds cut: 4 Cu–O and 2 O–H. It had none of its 2 ligands, and took 2 from other atoms. Its own record lists a doubt.", "r²SCAN+rVV10": 1.49, "RPBE": 0.74, "rev-vdW-DF2": 1.3, "HSE06": 1.64}, {"member": "Cl", "note": "Bonds cut: 4 Cu–O and 2 O–H. It had none of its 2 ligands, and took 2 from other atoms. Its own record lists a doubt.", "r²SCAN+rVV10": 1.21, "RPBE": 0.53, "rev-vdW-DF2": 1.09, "HSE06": 2.17}, {"member": "Br", "note": "Bonds cut: 2 Cu–O and 1 O–H. It had 1 of its 2 ligands, and took 1 from other atoms. Its own record lists a doubt.", "r²SCAN+rVV10": 1.17, "RPBE": 0.6, "rev-vdW-DF2": 1.06, "HSE06": 1.07}], "agreement": {"margin": 0.03, "all methods": {"on_each_member's_sign": {"agree": 3, "disagree": 0}, "on_each_pair's_order": {"agree": 1, "disagree": 2}}, "RPBE against r²SCAN+rVV10": {"on_each_member's_sign": {"agree": 3, "disagree": 0}, "on_each_pair's_order": {"agree": 2, "disagree": 1}, "mean_difference": -0.667, "mean_absolute_difference_as_percent_of_the_mean_size": 51.7, "mean_absolute_difference_in_changes_between_members_as_percent_of_their_mean_size": 56.3}, "rev-vdW-DF2 against r²SCAN+rVV10": {"on_each_member's_sign": {"agree": 3, "disagree": 0}, "on_each_pair's_order": {"agree": 2, "disagree": 0, "too_close_to_tell": 1}, "mean_difference": -0.14, "mean_absolute_difference_as_percent_of_the_mean_size": 10.9, "mean_absolute_difference_in_changes_between_members_as_percent_of_their_mean_size": 25.0}, "HSE06 against r²SCAN+rVV10": {"on_each_member's_sign": {"agree": 3, "disagree": 0}, "on_each_pair's_order": {"agree": 2, "disagree": 1}, "mean_difference": 0.337, "mean_absolute_difference_as_percent_of_the_mean_size": 31.3, "mean_absolute_difference_in_changes_between_members_as_percent_of_their_mean_size": 331.2}}}]}